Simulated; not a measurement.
{"material": "I-4 ZnGa₂Se₄(001) on Pa-3 SrN₂O₆(100)", "family": "junctions of semiconductors and insulators", "design": {"substrate": "SrN2O6", "film": "ZnGa2Se4", "fit": 1}, "method": "One abrupt interface between two stoichiometric slabs in vacuum, at 0 K, with the film strained to the substrate. Indices are on the axes of each space group's standard setting. Each crystal was relaxed beforehand in r²SCAN+rVV10 in VASP. The learned potential PET-MAD ranked its faces and endings, and with D3 chose the arrangement, and but for magnetic metals and some other magnets set the film's thinning and inner displacements and each slab's far face, which DFT holds as they are. r²SCAN+rVV10 in our DFT code (PAW, 480 eV, dipole correction) relaxed up to 6 Å on each side of the interface, and the same atoms of each slab alone, for up to three pairs of endings. The values are those of the pair with the highest work of separation less the cost of its two cuts, which is the potential's less what the bare slabs gain in DFT. Band edges are those of the unstrained bulk crystals in HSE06, plus any spin–orbit shift from r²SCAN in VASP, lined up by the atoms' potentials in each slab's middle, and followed to the interface along any field there.", "check_against_measurements": {"summary": "The valence offsets were compared with published measurements on 103 pairs, whatever face was measured, and the conduction offsets on 40, many of them derived from measured gaps. They were 0.91 and 0.93 eV off (root mean square). Half of the valence offsets were within 0.38 eV, but 19 missed by over 1 eV, and the worst by 3.9 eV. Sorted afterwards, those with a face that is said to be made neutral by a partly filled plane, or with a warning of a field, did no better than predicting no change, and those with a gap of over 6 eV were about 1.2 eV off. The work and the dipole are unchecked. About a fifth of the library was added after this comparison: most of its magnets, ordered alloys and semimetals, every crystal of over 24 atoms, and those with Pr, Nd or a noble gas.", "properties": {"valence offset": {"bar": "missed, with a mean error in a change of 0.92 eV, against a bar of 0.35 and 1.76 for predicting no change", "least_change_taken_as_resolved": "0.95 eV"}, "conduction offset": {"bar": "missed, with a mean error in a change of 0.70 eV, against a bar of 0.35 and 1.42 for predicting no change", "least_change_taken_as_resolved": "0.95 eV"}}}, "known_limit": "Our DFT code often warns that a k-mesh, which is shifted off Γ, lacks the crystal's symmetry. For 107 bulk crystals with that warning, the HSE06 gaps were within 0.1 eV of VASP's. Its effect on the slabs is untested.", "warnings": ["Only those faces of SrN₂O₆ that have small cells were tried, so it may have one of lower energy.", "Nothing tests how far the two crystals would react in time, or whether this interface could be grown. Other faces, endings or oxygen contents can give very different values."], "caution": "Some of these results are doubtful; see the notes after them.", "substrate": {"formula": "SrN2O6", "space_group": "Pa-3", "lattice_lengths_A": [7.684, 7.684, 7.684], "face": "(100)", "cells_in_the_ending": 1, "outer_planes_before_relaxing": "O₄, N₂ at 0.5 Å, Sr₂O₂ at 1.7 Å, O₂ at 1.9 Å", "on_the_relaxed_bare_face": "each element's outermost atom lies at a depth of 0.0 Å for O, 0.6 Å for N and 1.9 Å for Sr", "hse06_gap_eV": 5.78, "r2scan_rvv10_gap_without_spin_orbit_coupling_eV": 4.31, "spin_orbit_coupling_included": true, "bare_ionisation_energy_eV": 9.64, "bare_electron_affinity_eV": 3.86}, "film": {"formula": "ZnGa2Se4", "space_group": "I-4", "lattice_lengths_A": [5.533, 5.533, 10.876], "face": "(001)", "cells_in_the_ending": 2, "outer_planes_before_relaxing": "Ga, Se₄ at 1.3 Å, Zn₂Ga₂ at 2.7 Å", "on_the_relaxed_bare_face": "each element's outermost atom lies at a depth of 0.0 Å for Ga, 0.0 Å for Se and 1.5 Å for Zn", "note": "The lattice lengths are the unstrained crystal's, and the bare levels the strained film's.", "hse06_gap_eV": 2.43, "r2scan_rvv10_gap_without_spin_orbit_coupling_eV": 2.05, "spin_orbit_coupling_included": true, "bare_ionisation_energy_eV": 6.08, "bare_electron_affinity_eV": 3.66}, "fit": "2 cells of ZnGa₂Se₄(001) on 1 of SrN₂O₆(100), with [110] along [010], in 59.0 Å² and 146 atoms; the film is strained by −1.8% and −1.8% in the plane and +1.9% along its normal", "values": {"valence_offset_eV": 3.48, "conduction_offset_eV": 0.13, "work_of_separation_J_per_m2": 0.31, "shortest_distance_across_A": 2.11, "interface_dipole_eV": -0.07, "alignment": "between types I and II, as the two conduction edges are nearly level"}, "standard_errors": {}, "definitions": {"valence_offset_eV": "The film's valence edge less the substrate's.", "conduction_offset_eV": "The film's conduction edge less the substrate's.", "work_of_separation_J_per_m2": "The energy to part the interface into two relaxed slabs, with the film still strained.", "shortest_distance_across_A": "The shortest distance between an atom of the substrate and one of the film.", "interface_dipole_eV": "How far joining raises the film's levels against the substrate's, from where a common vacuum level puts them."}, "search": ["the learned potential PET-MAD, with D3's dispersion, relaxed 32 placings of 2 pairs of endings, and has a work of separation of 0.42 J/m² for this one", "SrN₂O₆ ends, before relaxing and in one cell of its face, in O₄, N₂ at 0.5 Å, Sr₂O₂ at 1.7 Å, O₂ at 1.9 Å", "ZnGa₂Se₄(001) is made neutral by a partly filled outer plane, and ends, before relaxing and in 2 cells of its face, in Ga, Se₄ at 1.3 Å, Zn₂Ga₂ at 2.7 Å"], "other_endings": ["in the same DFT with ZnGa₂Se₄ ending in ZnGa, Se₄ at 1.4 Å, Ga₂ at 2.7 Å, which ranks 0.13 J/m² behind: valence offset +4.27 eV, conduction offset +0.92 eV, dipole +0.73 eV and work of separation 0.17 J/m², with a bare ionisation energy of 6.10 eV for ZnGa₂Se₄ and Zn–O nearest across (its joined cell's furthest atom, of Ga, moved 0.96 Å; less sure, for a rearranged bare slab)"], "bonding": "shortest distance across 2.11 Å (Ga–O, the film's atom first); contacts within 1.17 times their covalent radii and 0.7 Å of both atoms' shortest: Ga–O 3.4 per nm² at 2.11 Å, Se–Sr 1.7 per nm² at 3.40 Å", "structure": {"cell_A": [[7.684, 0.0, 0.0], [0.0, 7.684, 0.0], [0.0, 0.0, 56.0]], "symbols": "O O O O N N O O Sr Sr O O N N O O O O O O O O N N O O Sr Sr O O N N O O O O O O O O N N O O Sr Sr O O N N O O O O O O O O N N O O Sr Sr O O N N O O O O O O O O N N O O Sr Sr O O N N O O O O Ga Se Se Se Se Zn Ga Zn Ga Se Se Se Se Ga Ga Se Se Se Se Zn Ga Zn Ga Se Se Se Se Ga Ga Se Se Se Se Zn Ga Zn Ga Se Se Se Se Ga Ga Se Se Se Se Zn Ga Zn Ga Se Se Se Se Ga", "substrate_atoms": 90, "positions_from_the_learned_potential_A": [[5.63, 3.28, 7.22], [5.9, 7.11, 7.22], [7.39, 2.01, 7.46], [4.14, 5.86, 7.46], [5.25, 6.26, 7.84], [6.28, 2.42, 7.84], [5.74, 5.78, 8.92], [5.78, 1.94, 8.92], [7.62, 0.01, 9.16], [3.91, 3.85, 9.16], [2.25, 1.55, 9.14], [1.59, 5.4, 9.14], [2.69, 1.15, 10.24], [1.15, 4.99, 10.24], [0.22, 5.59, 10.81], [3.62, 1.75, 10.8], [1.66, 3.98, 10.78], [2.17, 0.14, 10.78], [5.99, 0.17, 11.27], [5.53, 4.0, 11.28], [4.03, 5.57, 11.32], [7.5, 1.72, 11.32], [5.05, 5.03, 11.81], [6.48, 1.19, 11.81], [5.59, 5.52, 12.82], [5.94, 1.68, 12.82], [0.0, 3.84, 12.99], [3.84, 0.0, 12.99], [2.1, 2.17, 13.16], [1.74, 6.01, 13.16], [2.65, 2.65, 14.19], [1.2, 6.49, 14.19], [3.67, 2.1, 14.67], [0.17, 5.94, 14.67], [1.68, 7.52, 14.74], [2.17, 3.67, 14.74], [6.01, 3.67, 15.09], [5.52, 7.52, 15.09], [7.52, 2.1, 15.16], [4.01, 5.94, 15.16], [5.04, 6.49, 15.64], [6.49, 2.65, 15.64], [5.59, 6.01, 16.67], [5.94, 2.17, 16.67], [0.0, 0.0, 16.83], [3.84, 3.84, 16.83], [2.1, 1.68, 17.0], [1.74, 5.52, 17.0], [2.65, 1.2, 18.03], [1.2, 5.04, 18.03], [0.17, 5.59, 18.51], [3.67, 1.74, 18.51], [1.68, 4.01, 18.58], [2.17, 0.17, 18.58], [6.01, 0.17, 18.93], [5.52, 4.01, 18.93], [4.01, 5.59, 19.0], [7.52, 1.74, 19.0], [5.04, 5.04, 19.48], [6.49, 1.2, 19.48], [5.59, 5.52, 20.51], [5.94, 1.68, 20.51], [0.0, 3.84, 20.68], [3.84, 0.0, 20.68], [2.09, 2.19, 20.93], [1.72, 5.96, 20.92], [2.64, 2.65, 21.95], [1.21, 6.43, 21.95], [3.71, 2.15, 22.37], [0.23, 5.85, 22.49], [1.66, 7.48, 22.46], [2.14, 3.63, 22.55], [6.15, 3.63, 22.98], [5.49, 7.53, 22.9], [7.55, 1.98, 23.06], [4.04, 5.92, 22.84], [4.96, 6.53, 23.43], [6.59, 2.61, 23.55], [5.36, 6.13, 24.55], [6.06, 2.21, 24.62], [7.65, 7.5, 24.53], [3.95, 3.86, 24.41], [2.32, 1.23, 24.66], [2.09, 5.82, 25.05], [2.48, 1.21, 25.86], [1.32, 4.94, 25.57], [0.14, 5.23, 25.8], [3.59, 1.52, 26.41], [1.79, 3.81, 25.82], [1.54, 0.88, 26.67], [6.76, 5.1, 48.78], [4.56, 5.06, 48.56], [4.81, 1.26, 48.73], [1.0, 1.18, 48.73], [1.26, 5.07, 48.55], [4.85, 7.26, 47.1], [4.8, 2.9, 47.11], [0.97, 2.87, 47.1], [1.04, 7.23, 47.11], [2.91, 3.02, 45.62], [6.72, 3.27, 45.66], [6.8, 6.86, 45.66], [2.92, 7.11, 45.61], [6.76, 1.22, 44.34], [2.92, 5.06, 44.34], [4.73, 1.2, 43.06], [4.96, 5.08, 43.06], [0.88, 5.04, 43.06], [1.11, 1.24, 43.06], [4.84, 3.14, 41.58], [4.84, 6.99, 41.58], [1.0, 6.98, 41.58], [1.0, 3.14, 41.58], [2.94, 6.87, 40.11], [6.74, 7.1, 40.11], [6.78, 3.03, 40.11], [2.9, 3.26, 40.11], [6.76, 5.07, 38.81], [2.92, 1.22, 38.81], [4.73, 5.04, 37.52], [4.96, 1.24, 37.52], [0.88, 1.2, 37.52], [1.11, 5.08, 37.52], [4.84, 6.98, 36.04], [4.84, 3.14, 36.04], [1.0, 3.14, 36.04], [1.0, 6.99, 36.04], [2.94, 3.03, 34.57], [6.74, 3.26, 34.57], [6.78, 6.87, 34.57], [2.9, 7.1, 34.57], [6.76, 1.22, 33.26], [2.93, 5.07, 33.25], [4.72, 1.18, 31.98], [4.97, 5.08, 31.98], [0.86, 5.07, 32.01], [1.12, 1.24, 31.98], [5.0, 3.12, 30.5], [5.02, 6.99, 30.49], [0.84, 6.99, 30.49], [0.82, 3.15, 30.53], [2.97, 6.77, 29.09], [6.75, 6.96, 28.9], [6.78, 3.17, 28.94], [2.87, 3.36, 29.15], [2.8, 1.23, 28.32]], "relaxed_positions_A": [[5.63, 3.28, 7.22], [5.9, 7.11, 7.22], [7.39, 2.01, 7.46], [4.14, 5.86, 7.46], [5.25, 6.26, 7.84], [6.28, 2.42, 7.84], [5.74, 5.78, 8.92], [5.78, 1.94, 8.92], [7.62, 0.01, 9.16], [3.91, 3.85, 9.16], [2.25, 1.55, 9.14], [1.59, 5.4, 9.14], [2.69, 1.15, 10.24], [1.15, 4.99, 10.24], [0.22, 5.59, 10.81], [3.62, 1.75, 10.8], [1.66, 3.98, 10.78], [2.17, 0.14, 10.78], [5.99, 0.17, 11.27], [5.53, 4.0, 11.28], [4.03, 5.57, 11.32], [7.5, 1.72, 11.32], [5.05, 5.03, 11.81], [6.48, 1.19, 11.81], [5.59, 5.52, 12.82], [5.94, 1.68, 12.82], [0.0, 3.84, 12.99], [3.84, 0.0, 12.99], [2.1, 2.17, 13.16], [1.74, 6.01, 13.16], [2.65, 2.65, 14.19], [1.2, 6.49, 14.19], [3.67, 2.1, 14.67], [0.17, 5.94, 14.67], [1.68, 7.52, 14.74], [2.17, 3.67, 14.74], [6.01, 3.67, 15.09], [5.52, 7.52, 15.09], [7.52, 2.1, 15.16], [4.01, 5.94, 15.16], [5.04, 6.49, 15.64], [6.49, 2.65, 15.64], [5.59, 6.01, 16.67], [5.94, 2.17, 16.67], [0.0, 0.0, 16.83], [3.84, 3.84, 16.83], [2.1, 1.68, 17.0], [1.74, 5.52, 17.0], [2.65, 1.2, 18.03], [1.2, 5.04, 18.03], [0.17, 5.59, 18.51], [3.67, 1.74, 18.51], [1.68, 4.01, 18.58], [2.17, 0.17, 18.58], [6.01, 0.17, 18.93], [5.52, 4.01, 18.93], [4.01, 5.59, 19.0], [7.52, 1.74, 19.0], [5.04, 5.04, 19.48], [6.49, 1.2, 19.48], [5.59, 5.52, 20.51], [5.94, 1.68, 20.51], [0.0, 3.84, 20.68], [3.84, 0.0, 20.68], [2.21, 2.35, 20.87], [1.73, 5.86, 20.8], [2.74, 2.77, 21.92], [1.13, 6.5, 21.7], [3.79, 2.22, 22.35], [0.19, 5.96, 22.34], [1.48, 7.66, 21.97], [2.23, 3.72, 22.54], [6.11, 3.72, 22.9], [5.43, 7.61, 22.89], [7.53, 2.09, 22.94], [3.92, 6.05, 22.85], [4.84, 6.66, 23.44], [6.59, 2.71, 23.46], [5.19, 6.3, 24.6], [6.1, 2.31, 24.55], [7.52, 7.57, 24.65], [3.98, 3.96, 24.55], [2.23, 0.86, 24.17], [1.92, 5.69, 25.0], [2.58, 1.05, 25.32], [1.09, 4.73, 25.1], [-0.13, 4.98, 25.07], [3.78, 1.38, 25.62], [1.52, 3.57, 25.23], [1.77, 0.92, 26.29], [7.35, 5.1, 47.87], [5.15, 5.05, 47.65], [5.4, 1.25, 47.82], [1.6, 1.17, 47.82], [1.85, 5.06, 47.64], [5.44, 7.25, 46.18], [5.39, 2.89, 46.2], [1.57, 2.86, 46.19], [1.63, 7.23, 46.19], [3.5, 3.02, 44.71], [7.31, 3.26, 44.74], [7.39, 6.86, 44.75], [3.51, 7.11, 44.7], [7.35, 1.22, 43.43], [3.51, 5.06, 43.43], [5.32, 1.2, 42.15], [5.55, 5.08, 42.14], [1.48, 5.04, 42.15], [1.71, 1.24, 42.14], [5.43, 3.14, 40.67], [5.43, 6.98, 40.67], [1.59, 6.98, 40.67], [1.59, 3.14, 40.67], [3.53, 6.86, 39.19], [7.33, 7.1, 39.19], [7.37, 3.02, 39.19], [3.49, 3.25, 39.19], [7.35, 5.06, 37.9], [3.51, 1.22, 37.9], [5.32, 5.04, 36.61], [5.55, 1.24, 36.6], [1.48, 1.2, 36.61], [1.71, 5.08, 36.6], [5.43, 6.98, 35.13], [5.43, 3.14, 35.13], [1.59, 3.14, 35.13], [1.59, 6.98, 35.13], [3.53, 3.02, 33.65], [7.33, 3.25, 33.65], [7.37, 6.86, 33.65], [3.49, 7.1, 33.65], [7.36, 1.22, 32.36], [3.51, 5.06, 32.34], [5.31, 1.18, 31.07], [5.59, 5.07, 31.1], [1.43, 5.07, 31.1], [1.71, 1.26, 31.03], [5.66, 3.12, 29.61], [5.62, 6.96, 29.6], [1.38, 6.98, 29.58], [1.34, 3.19, 29.6], [3.55, 6.71, 28.23], [7.29, 6.91, 27.98], [7.37, 3.12, 27.98], [3.51, 3.42, 28.23], [3.33, 1.22, 27.68]], "largest_force_eV_per_A": 0.15}, "notes_on_the_results": {"warnings": ["The slab of ZnGa₂Se₄ carries a field, by which its levels are put 0.15 eV higher at the interface than in its middle. The values are less sure for that.", "Alone, the slab of ZnGa₂Se₄ has states deep in its gap, as a face that isn't fully reconstructed does. Its bare levels, the dipole and the work may therefore be far from a real surface's, and so may the line-up where the crystals hardly bond.", "The joined cell has rearranged, moving an atom of O in SrN₂O₆ by 1.3 Å, and another search could end elsewhere.", "Alone, the slab of ZnGa₂Se₄ has rearranged, moving an atom of Ga by 1.8 Å. Its bare levels are that slab's, and the work is measured against it."]}, "run_times": ["structure search with the learned potential PET-MAD and D3 (146 atoms): 578 s on 16 vCPUs (AMD EPYC).", "r²SCAN+rVV10 potentials and edges of a bulk crystal in our DFT code, 2 runs (7 to 36 atoms): 6 to 11 s each on 16 vCPUs (AMD EPYC).", "HSE06 band edges of a bulk crystal in our DFT code (36 atoms): 16 s on 60 vCPUs (AMD EPYC).", "HSE06 band edges of a bulk crystal in our DFT code (7 atoms): 11 s on 16 vCPUs (AMD EPYC).", "r²SCAN+rVV10 relaxation of a slab in our DFT code, 7 runs (56 to 146 atoms): 55 to 1,976 s each on 16 vCPUs (AMD EPYC, Intel Xeon).", "r²SCAN+rVV10 single point of a slab in our DFT code, 5 runs (56 to 146 atoms): 93 to 281 s each on 16 vCPUs (AMD EPYC, Intel Xeon)."]}